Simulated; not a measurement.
{"formula": "PtRh2S4", "space_group": "Fd-3m", "property": "orbital make-up of the electronic states", "method": {"name": "r²SCAN, with Löwdin's projections of the states", "program": "our DFT code", "known_error": "In our tests on 61 crystals, our DFT code and VASP agreed within 0.05 eV on a centre and 1 point on a share nine times in ten, but another choice of orbitals often changes a share by 10 to 60% of itself, and typically moves a centre by 0.1 eV, or by 0.3 for an early metal's d and 0.7 for a metal's p."}, "notes": ["Our DFT code projects the states on free atoms' orbitals, made orthogonal by Löwdin's method, and our own script averages over energy, so counts and shares are approximate.", "A shell's centre is the mean energy of the middle 80% of its filled states, over all its element's atoms, and its marks are the means around their 10% and 90% points. Its count includes its share of the bonds, so a formally empty shell has one too.", "Energies are from the Fermi level, and states are counted down to −12 eV, or −17 for S 3p. A shell may have gaps between its marks, so its centre is a mean and needn't be a level. Weight in a distant band can pull a mark far out, and the centre too.", "Densities of states are of both spins, and are converged to about 5%, except beside narrow peaks and in dips. Those at the Fermi level are averaged over about 0.1 eV, so beside a steep edge they take in its tail.", "The rest of the states lies in shells that aren't named, such as most elements' outer s, or in no orbital, as between the atoms. Most metals' empty p shells aren't projected on, so their neighbours' counts and shares take in part of that weight.", "These states are calculated without spin–orbit coupling, which would split Pt 5d."], "structure": {"origin_choice": 2, "cell": {"a": 9.865}, "sites": [["Pt", "8a", 0.125, 0.125, 0.125], ["Rh", "16d", 0.5, 0.5, 0.5], ["S", "32e", 0.2602, 0.2602, 0.2602]], "relaxed_in": "r²SCAN", "starting_structure": "a guess, made by putting other elements into another crystal's structure, and relaxing or resizing it with learned potentials"}, "values": {"filled_shells": {"Pt 5d": {"electrons_per_atom": 8.6, "centre_eV": -3.45, "lower_mark_eV": -6.2, "upper_mark_eV": -0.9}, "Rh 4d": {"electrons_per_atom": 7.9, "centre_eV": -3.0, "lower_mark_eV": -6.0, "upper_mark_eV": -1.0}, "S 3p": {"electrons_per_atom": 4.3, "centre_eV": -4.58, "lower_mark_eV": -6.8, "upper_mark_eV": -1.1}}, "states_at_the_fermi_level_per_eV_per_atom": 0.53, "mean_states_per_eV_per_atom_in_ranges_from_the_fermi_level": {"−1.5 to 0 eV": 0.65, "−0.3 to 0 eV": 0.53, "0 to 0.3 eV": 0.47, "0 to 1.5 eV": 0.22}, "shares_at_the_fermi_level_percent": {"S 3p": 44, "Rh 4d": 26, "Pt 5d": 22, "the rest": 7}, "states_at_the_fermi_level_per_eV_per_atom_of_its_element": {"Pt 5d": 0.84, "Rh 4d": 0.49, "S 3p": 0.41}}, "ground_state": {"method": "r²SCAN", "program": "our DFT code", "energy_above_hull_meV_per_atom": 86, "magnetic_order": "none"}, "notes_on_the_results": {"notes": ["Within 1.5 eV of the Fermi level the density of states, per eV and atom and averaged over about 0.1 eV, is highest (1.09) at the lower end of that range. Unaveraged, it is under 0.002, as in a gap or a very light band, from about +0.67 to +1.12 eV."]}, "run_times": {"this_property": ["Our DFT code, r²SCAN single point with density of states (14 atoms, 6×6×6 k-mesh, 12×12×12 k-mesh for the density of states): 13 s on 16 vCPUs (AMD EPYC)."]}}